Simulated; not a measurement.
{"formula": "Ca2Pd3Pt", "space_group": "R-3m", "property": "plasma frequency and Fermi velocity", "method": {"name": "r²SCAN", "program": "The DFT code and BoltzTraP2 26.3.1", "known_error": "In our tests on 28 metals, its plasma frequencies missed the measured ones by 13% in the median and were mostly too high, most of all in the magnets Fe and FeSn, at 1.7 and 2.6 times the measured."}, "notes": ["BoltzTraP2 interpolated the bands from 489 irreducible k-points. The sums over the Fermi surface are at 300 K, without spin–orbit coupling. The plasma frequency is Drude's, unscreened. All electrons are taken to have one mean free path λ, which isn't calculated. Correlations that make electrons heavier are left out."], "values": {"plasma_frequency_eV": 4.0, "rms_fermi_velocity_1e5_m_per_s": 4.43, "resistivity_times_mean_free_path_1e-16_ohm_m2": 14.6, "lowest_plasma_frequency_eV": 3.67, "highest_plasma_frequency_eV": 4.6, "resistivity_times_mean_free_path_along_best_axis_1e-16_ohm_m2": 11.3, "resistivity_times_mean_free_path_along_worst_axis_1e-16_ohm_m2": 17.0}, "structure": {"cell": {"a": 5.413, "c": 13.291}, "sites": [["Ca", "6c", 0, 0, 0.3742], ["Pd", "9d", 0.5, 0, 0.5], ["Pt", "3a", 0, 0, 0]], "relaxed_in": "r²SCAN", "starting_structure": "a guess, made by putting other elements into another crystal's structure, and relaxing or resizing it with learned potentials"}, "ground_state": {"method": "r²SCAN", "program": "dft", "energy_above_hull_meV_per_atom": 0, "magnetic_order": "none"}, "notes_on_the_results": {"notes": ["The plasma frequency is 3.67 eV in the ab plane and 4.60 along c, with a root mean square of 4.00. On their own k-mesh, these sums have 0.59 states per eV and atom at the Fermi level.", "The resistivity times λ is 17.0 × 10⁻¹⁶ Ω m² in the ab plane and 11.3 along c, with a harmonic mean of 14.6."]}, "run_times": {"this_property": ["r²SCAN single point with band energies, 2 runs (6 atoms, 432 k-points): 13 s (bands at 85 k-points) and 20 s (bands at 189 k-points) on 4 vCPUs (AMD EPYC).", "r²SCAN single point with band energies, 3 runs (6 atoms, 432 k-points): from 9 s (bands at 489 k-points) to 13 s (bands at 320 k-points) on 16 vCPUs (AMD EPYC), summing to 33 s.", "BoltzTraP2, band interpolation and Boltzmann transport, 3 runs (6 atoms, 6 bands): from 5 s (85 irreducible k-points) to 7 s (489 irreducible k-points) on 4 vCPUs (Intel Xeon), summing to 18 s.", "Together these used 12 vCPU-minutes."]}}